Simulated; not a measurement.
{"formula": "Na3Dy2(BO3)3", "space_group": "Amm2", "property": "effective masses", "method": {"name": "r²SCAN without spin–orbit coupling or phonons, as the bare bands' conductivity masses, averaged over each edge's carriers at 300 K", "program": "Our DFT code and BoltzTraP2 26.3.1", "known_error": "We have no test with 4f electrons in the core, and in our tests against HSE06 with spin–orbit coupling, r²SCAN's mean masses were 8% off for the electrons of 12 semiconductors and 13% off for the holes of nine, which were mostly too light."}, "notes": ["A carrier's mass is the harmonic mean over directions.", "The distance to the next band is the least at one k-point, among the states within 0.1 eV of the edge.", "Real 4f levels, which are left out, can lie within the gap, and then take the place of a band edge.", "The remaining notes are on the crystal's structure and ground state.", "Dy is calculated as trivalent, with its 4f electrons held in the core, so their moment and levels are left out. Its PAW file is pslibrary's, regenerated with an added f projector that was set by agreement with VASP.", "The gap in r²SCAN is usually too narrow, but the 4f levels that are left out, above all Pr's and Tb's, can really lie inside a wide gap, and make the real one narrower still."], "values": {"electron_mass_mₑ": 0.54, "electron_masses_by_direction_mₑ": {"along c": 0.5, "along a": 0.51, "along b": 0.64}, "electron_density_of_states_mass_mₑ": 0.54, "effective_density_of_conduction_states_at_300_K_per_cm3": 9.9e+18, "conduction_bottom_at": "Γ", "distance_to_the_next_conduction_band_eV": 1.75, "hole_mass_mₑ": 2.7, "hole_masses_by_direction_mₑ": {"along a": 1.7, "along c": 2.6, "along b": 6.5}, "hole_density_of_states_mass_mₑ": 2.9, "effective_density_of_valence_states_at_300_K_per_cm3": 1.2e+20, "valence_top_at": "Γ", "distance_to_the_next_valence_band_eV": 0.15}, "structure": {"cell": {"a": 5.047, "b": 10.962, "c": 6.757}, "sites": [["Na", "2a", 0, 0, 0], ["Na", "2a", 0, 0, 0.4496], ["Na", "2b", 0.5, 0, 0.6958], ["Dy", "4e", 0.5, 0.2099, 0.3325], ["B", "2b", 0.5, 0, 0.1123], ["B", "4d", 0, 0.2235, 0.6559], ["O", "2b", 0.5, 0, 0.3176], ["O", "4d", 0, 0.162, 0.2349], ["O", "4e", 0.5, 0.109, 0.0146], ["O", "8f", 0.2383, 0.1648, 0.6244]], "relaxed_in": "r²SCAN", "starting_structure": "a guess, made by putting other elements into another crystal's structure, and relaxing or resizing it with learned potentials"}, "ground_state": {"method": "r²SCAN", "program": "our DFT code", "energy_above_hull_meV_per_atom": 11, "magnetic_order_without_4f_moments": "none"}, "run_times": {"this_property": ["Our DFT code, r²SCAN single point with band energies (17 atoms, 75 k-points, bands at 58 k-points): 27 s on 4 vCPUs (Intel Xeon).", "Our DFT code, r²SCAN single point with band energies, 4 runs (17 atoms, 75 k-points): from 15 s (bands at 145 k-points) to 57 s (bands at 320 k-points) on 16 vCPUs (Intel Xeon), summing to 2.1 min.", "BoltzTraP2, band interpolation and Boltzmann transport (17 atoms, 4 bands, 259 irreducible k-points): 5 s on 4 vCPUs (Intel Xeon).", "Together these used 36 vCPU-minutes."]}}